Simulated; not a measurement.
{"material": "P-43m Cu₃TaTe₄(110) on R-3m RbTmO₂(0001)", "family": "junctions of semiconductors and insulators", "design": {"substrate": "RbTmO2", "film": "Cu3TaTe4", "fit": 1}, "method": "One abrupt interface between two stoichiometric slabs in vacuum, at 0 K, with the film strained to the substrate. Indices are on the axes of each space group's standard setting. Each crystal was relaxed beforehand in r²SCAN+rVV10 in VASP. The learned potential PET-MAD ranked its faces and endings, and with D3 chose the arrangement, and but for magnetic metals and some other magnets set the film's thinning and inner displacements and each slab's far face, which DFT holds as they are. r²SCAN+rVV10 in our DFT code (PAW, 480 eV, dipole correction) relaxed up to 6 Å on each side of the interface, and the same atoms of each slab alone, for up to three pairs of endings. The values are those of the pair with the highest work of separation less the cost of its two cuts, which is the potential's less what the bare slabs gain in DFT. Band edges are those of the unstrained bulk crystals in HSE06, plus any spin–orbit shift from r²SCAN in VASP, lined up by the atoms' potentials in each slab's middle, and followed to the interface along any field there.", "check_against_measurements": {"summary": "The valence offsets were compared with published measurements on 103 pairs, whatever face was measured, and the conduction offsets on 40, many of them derived from measured gaps. They were 0.91 and 0.93 eV off (root mean square). Half of the valence offsets were within 0.38 eV, but 19 missed by over 1 eV, and the worst by 3.9 eV. Sorted afterwards, those with a face that is said to be made neutral by a partly filled plane, or with a warning of a field, did no better than predicting no change, and those with a gap of over 6 eV were about 1.2 eV off. The work and the dipole are unchecked. About a fifth of the library was added after this comparison: most of its magnets, ordered alloys and semimetals, every crystal of over 24 atoms, and those with Pr, Nd or a noble gas.", "properties": {"valence offset": {"bar": "missed, with a mean error in a change of 0.92 eV, against a bar of 0.35 and 1.76 for predicting no change", "least_change_taken_as_resolved": "0.95 eV"}, "conduction offset": {"bar": "missed, with a mean error in a change of 0.70 eV, against a bar of 0.35 and 1.42 for predicting no change", "least_change_taken_as_resolved": "0.95 eV"}}}, "known_limit": "Where our DFT code holds a lanthanide's 4f shell in the core, it uses pslibrary's PAW files with an added f projector. That projector was set by agreement with VASP, so a repeat in VASP isn't wholly independent.", "warnings": ["The 4f electrons of Tm are held in the core, as for a trivalent atom, by pslibrary's PAW files with an added f projector that was set by agreement with VASP.", "Nothing tests how far the two crystals would react in time, or whether this interface could be grown. Other faces, endings or oxygen contents can give very different values."], "caution": "Some of these results are doubtful; see the notes after them.", "substrate": {"formula": "RbTmO2", "space_group": "R-3m", "lattice_lengths_A": [3.403, 3.403, 19.381], "face": "(0001)", "cells_in_the_ending": 2, "outer_planes_before_relaxing": "Rb, O₂ at 2.1 Å", "on_the_relaxed_bare_face": "each element's outermost atom lies at a depth of 0.0 Å for Rb, 1.8 Å for O and 2.9 Å for Tm", "hse06_gap_eV": 5.12, "r2scan_rvv10_gap_without_spin_orbit_coupling_eV": 4.12, "spin_orbit_coupling_included": true, "bare_ionisation_energy_eV": 2.27, "bare_electron_affinity_eV": -2.85}, "film": {"formula": "Cu3TaTe4", "space_group": "P-43m", "lattice_lengths_A": [5.907, 5.907, 5.907], "face": "(110)", "cells_in_the_ending": 1, "outer_planes_before_relaxing": "CuTe, CuTaTe₂ at 2.2 Å (the cut goes through a plane of Cu₂Te₂, and leaves it partly filled, with CuTe)", "on_the_relaxed_bare_face": "each element's outermost atom lies at a depth of 0.0 Å for Te, 0.5 Å for Cu and 2.2 Å for Ta", "note": "The lattice lengths are the unstrained crystal's, and the bare levels the strained film's.", "hse06_gap_eV": 1.63, "r2scan_rvv10_gap_without_spin_orbit_coupling_eV": 1.26, "spin_orbit_coupling_included": true, "bare_ionisation_energy_eV": 4.84, "bare_electron_affinity_eV": 3.2}, "fit": "2 cells of Cu₃TaTe₄(110) on 10 of RbTmO₂(0001), with [001] along [1-100], in 100.3 Å² and 216 atoms; the film is strained by +1.8% and −0.2% in the plane and −0.5% along its normal", "values": {"valence_offset_eV": -0.53, "conduction_offset_eV": -4.02, "work_of_separation_J_per_m2": 0.29, "shortest_distance_across_A": 3.29, "interface_dipole_eV": 2.04, "alignment": "staggered (type II), with the lower conduction edge in Cu₃TaTe₄ and the higher valence edge in RbTmO₂"}, "standard_errors": {}, "definitions": {"valence_offset_eV": "The film's valence edge less the substrate's.", "conduction_offset_eV": "The film's conduction edge less the substrate's.", "work_of_separation_J_per_m2": "The energy to part the interface into two relaxed slabs, with the film still strained.", "shortest_distance_across_A": "The shortest distance between an atom of the substrate and one of the film.", "interface_dipole_eV": "How far joining raises the film's levels against the substrate's, from where a common vacuum level puts them."}, "search": ["the learned potential PET-MAD, with D3's dispersion, relaxed 32 placings, and has a work of separation of 0.55 J/m² for this one", "RbTmO₂(0001) is made neutral by a partly filled outer plane, and ends, before relaxing and in 2 cells of its face, in Rb, O₂ at 2.1 Å", "Cu₃TaTe₄ ends, before relaxing and in one cell of its face, in CuTe, CuTaTe₂ at 2.2 Å (the cut goes through a plane of Cu₂Te₂, and leaves it partly filled, with CuTe)", "the potential has no spin, and was given Y in place of Tm"], "other_endings": [], "bonding": "shortest distance across 3.29 Å (Cu–Rb, the film's atom first); contacts within 1.17 times their covalent radii and 0.7 Å of both atoms' shortest: Cu–Rb 3.0 per nm² at 3.29–3.90 Å, Te–Rb 9.0 per nm² at 3.55–4.13 Å", "structure": {"cell_A": [[-5.105, -2.947, 0.0], [8.508, -14.737, 0.0], [0.0, 0.0, 60.48]], "symbols": "Rb O O Tm Tm O O Rb Rb O O Tm Tm O O Rb Rb O O Tm Tm O O Rb Rb O O Tm Tm O O Rb Rb O O Tm Tm O O Rb Rb O O Tm Tm O O Rb Rb O O Tm Tm O O Rb Rb O O Tm Tm O O Rb Rb O O Tm Tm O O Rb Rb O O Tm Tm O O Rb Rb O O Tm Tm O O Rb Rb O O Tm Tm O O Rb Rb O O Tm Tm O O Rb Rb O O Tm Tm O O Rb Rb O O Tm Tm O O Rb Te Cu Cu Ta Te Te Te Cu Cu Te Cu Ta Te Te Te Cu Cu Te Cu Ta Te Te Te Cu Cu Te Cu Ta Te Te Te Cu Cu Te Cu Ta Te Te Te Cu Cu Te Cu Ta Te Te Cu Te Te Cu Cu Ta Te Te Te Cu Cu Te Cu Ta Te Te Te Cu Cu Te Cu Ta Te Te Te Cu Cu Te Cu Ta Te Te Te Cu Cu Te Cu Ta Te Te Te Cu Cu Te Cu Ta Te Te Cu Te", "substrate_atoms": 120, "positions_from_the_learned_potential_A": [[3.28, -11.86, 7.29], [1.74, -12.74, 9.24], [3.34, -9.86, 9.14], [5.11, -10.8, 10.25], [1.69, -10.81, 10.39], [3.43, -11.77, 11.54], [5.07, -8.86, 11.49], [3.4, -9.82, 13.59], [1.7, -12.77, 13.59], [1.7, -10.81, 15.7], [5.1, -10.81, 15.7], [0.0, -11.79, 16.82], [3.4, -11.79, 16.82], [3.4, -9.82, 17.94], [1.7, -12.77, 17.94], [5.1, -10.81, 20.05], [1.7, -10.81, 20.05], [3.38, -11.79, 22.05], [0.03, -11.76, 22.11], [1.69, -12.77, 23.38], [3.41, -9.82, 23.24], [5.07, -10.83, 24.34], [1.76, -10.78, 24.47], [3.63, -11.67, 26.38], [1.58, -8.92, 7.29], [0.04, -9.8, 9.24], [1.64, -6.91, 9.14], [3.41, -7.85, 10.25], [-0.01, -7.86, 10.39], [1.72, -8.83, 11.54], [3.37, -5.91, 11.49], [1.7, -6.88, 13.59], [0.0, -9.82, 13.59], [-0.0, -7.86, 15.7], [3.4, -7.86, 15.7], [-1.7, -8.84, 16.82], [1.7, -8.84, 16.82], [1.7, -6.88, 17.94], [0.0, -9.82, 17.94], [3.4, -7.86, 20.05], [0.0, -7.86, 20.05], [1.68, -8.86, 22.05], [-1.67, -8.83, 22.09], [-0.01, -9.84, 23.37], [1.71, -6.87, 23.22], [3.35, -7.88, 24.37], [0.05, -7.82, 24.43], [1.75, -8.76, 26.42], [-0.13, -5.97, 7.29], [-1.66, -6.85, 9.24], [-0.06, -3.96, 9.14], [1.71, -4.91, 10.25], [-1.71, -4.92, 10.39], [0.02, -5.88, 11.54], [1.66, -2.97, 11.49], [0.0, -3.93, 13.59], [-1.7, -6.88, 13.59], [-1.7, -4.91, 15.7], [1.7, -4.91, 15.7], [-3.4, -5.89, 16.82], [0.0, -5.89, 16.82], [0.0, -3.93, 17.94], [-1.7, -6.88, 17.94], [1.7, -4.91, 20.05], [-1.7, -4.91, 20.05], [-0.02, -5.9, 22.04], [-3.38, -5.87, 22.09], [-1.71, -6.88, 23.35], [0.0, -3.92, 23.21], [1.66, -4.93, 24.33], [-1.65, -4.87, 24.45], [0.11, -5.79, 26.31], [-1.83, -3.02, 7.29], [-3.36, -3.9, 9.24], [6.74, -15.75, 9.14], [0.0, -1.96, 10.25], [5.09, -16.71, 10.39], [-1.68, -2.93, 11.54], [8.47, -14.76, 11.49], [-1.7, -0.98, 13.59], [-3.4, -3.93, 13.59], [-3.4, -1.96, 15.7], [-0.0, -1.96, 15.7], [-5.1, -2.95, 16.82], [-1.7, -2.95, 16.82], [-1.7, -0.98, 17.94], [-3.4, -3.93, 17.94], [0.0, -1.96, 20.05], [-3.4, -1.96, 20.05], [-1.73, -2.96, 22.04], [3.43, -17.67, 22.1], [-3.42, -3.94, 23.37], [6.81, -15.72, 23.23], [-0.05, -2.0, 24.36], [-3.36, -1.94, 24.44], [-1.56, -2.86, 26.41], [4.98, -14.81, 7.29], [3.44, -15.69, 9.24], [5.04, -12.81, 9.14], [6.81, -13.75, 10.25], [3.39, -13.76, 10.39], [5.13, -14.72, 11.54], [6.77, -11.81, 11.49], [5.1, -12.77, 13.59], [3.4, -15.72, 13.59], [3.4, -13.75, 15.7], [6.81, -13.75, 15.7], [1.7, -14.74, 16.82], [5.1, -14.74, 16.82], [5.1, -12.77, 17.94], [3.4, -15.72, 17.94], [6.81, -13.75, 20.05], [3.4, -13.75, 20.05], [5.08, -14.75, 22.04], [1.73, -14.72, 22.09], [3.39, -15.73, 23.35], [5.11, -12.77, 23.22], [6.76, -13.78, 24.35], [3.46, -13.72, 24.44], [5.16, -14.75, 26.36], [5.09, -8.91, 53.19], [0.19, -9.46, 52.69], [3.89, -9.65, 51.0], [1.36, -11.13, 51.0], [1.59, -8.41, 50.94], [-0.53, -4.87, 51.06], [3.01, -5.24, 49.02], [-1.83, -5.59, 48.94], [0.24, -9.3, 48.91], [5.14, -8.94, 48.83], [1.77, -5.95, 46.85], [-0.78, -7.43, 46.85], [-0.54, -4.79, 46.85], [1.63, -8.55, 46.85], [5.13, -8.92, 44.86], [0.27, -9.28, 44.77], [-1.87, -5.6, 44.77], [3.0, -5.24, 44.69], [3.9, -9.64, 42.7], [1.35, -11.11, 42.7], [1.58, -8.47, 42.69], [-0.5, -4.86, 42.7], [3.0, -5.24, 40.7], [-1.86, -5.6, 40.61], [0.26, -9.28, 40.62], [5.13, -8.93, 40.53], [1.77, -5.95, 38.54], [-0.78, -7.43, 38.54], [-0.54, -4.79, 38.54], [1.63, -8.55, 38.54], [5.13, -8.92, 36.55], [0.27, -9.28, 36.46], [-1.87, -5.6, 36.46], [3.0, -5.24, 36.38], [3.9, -9.64, 34.39], [1.35, -11.11, 34.38], [1.58, -8.47, 34.38], [-0.5, -4.86, 34.38], [3.02, -5.26, 32.41], [-1.87, -5.6, 32.31], [0.29, -9.3, 32.32], [5.12, -8.93, 32.21], [1.82, -5.98, 30.22], [-0.7, -7.47, 30.3], [-0.53, -4.74, 30.23], [1.67, -8.58, 30.23], [-2.13, -5.91, 28.74], [-1.97, -8.29, 28.07], [0.84, -1.55, 53.19], [4.45, -16.83, 52.69], [-0.36, -2.28, 51.0], [-2.9, -3.76, 51.0], [5.85, -15.78, 50.94], [3.72, -12.24, 51.06], [7.26, -12.61, 49.02], [2.43, -12.96, 48.94], [4.5, -16.67, 48.91], [0.89, -1.58, 48.83], [6.02, -13.32, 46.85], [3.48, -14.8, 46.85], [3.71, -12.15, 46.85], [5.88, -15.92, 46.85], [0.88, -1.56, 44.86], [4.52, -16.65, 44.77], [2.39, -12.97, 44.77], [7.26, -12.61, 44.69], [-0.36, -2.27, 42.7], [-2.9, -3.74, 42.7], [5.84, -15.84, 42.69], [3.75, -12.23, 42.7], [7.26, -12.61, 40.7], [2.39, -12.96, 40.61], [4.51, -16.65, 40.62], [0.88, -1.56, 40.53], [6.02, -13.32, 38.54], [3.48, -14.8, 38.54], [3.71, -12.15, 38.54], [5.88, -15.92, 38.54], [0.88, -1.56, 36.55], [4.52, -16.65, 36.46], [2.39, -12.97, 36.46], [7.26, -12.61, 36.38], [-0.36, -2.27, 34.39], [-2.9, -3.74, 34.38], [5.84, -15.84, 34.38], [3.75, -12.23, 34.38], [7.3, -12.66, 32.4], [2.35, -13.01, 32.36], [4.59, -16.65, 32.26], [0.88, -1.56, 32.21], [6.04, -13.31, 30.22], [3.48, -14.74, 30.28], [3.75, -12.03, 30.41], [5.82, -15.91, 30.07], [1.94, -12.96, 29.01], [2.0, -15.24, 28.08]], "relaxed_positions_A": [[3.28, -11.86, 7.29], [1.74, -12.74, 9.24], [3.34, -9.86, 9.14], [5.11, -10.8, 10.25], [1.69, -10.81, 10.39], [3.43, -11.77, 11.54], [5.07, -8.86, 11.49], [3.4, -9.82, 13.59], [1.7, -12.77, 13.59], [1.7, -10.81, 15.7], [5.1, -10.81, 15.7], [0.0, -11.79, 16.82], [3.4, -11.79, 16.82], [3.4, -9.82, 17.94], [1.7, -12.77, 17.94], [5.1, -10.81, 20.05], [1.7, -10.81, 20.05], [3.38, -11.8, 22.12], [0.03, -11.77, 22.18], [1.7, -12.77, 23.36], [3.41, -9.81, 23.22], [5.07, -10.83, 24.31], [1.77, -10.77, 24.42], [3.61, -11.69, 26.27], [1.58, -8.92, 7.29], [0.04, -9.8, 9.24], [1.64, -6.91, 9.14], [3.41, -7.85, 10.25], [-0.01, -7.86, 10.39], [1.72, -8.83, 11.54], [3.37, -5.91, 11.49], [1.7, -6.88, 13.59], [0.0, -9.82, 13.59], [0.0, -7.86, 15.7], [3.4, -7.86, 15.7], [-1.7, -8.84, 16.82], [1.7, -8.84, 16.82], [1.7, -6.88, 17.94], [0.0, -9.82, 17.94], [3.4, -7.86, 20.05], [0.0, -7.86, 20.05], [1.68, -8.86, 22.12], [-1.67, -8.83, 22.17], [-0.01, -9.83, 23.36], [1.72, -6.87, 23.22], [3.36, -7.88, 24.33], [0.06, -7.82, 24.41], [1.76, -8.79, 26.3], [-0.13, -5.97, 7.29], [-1.66, -6.85, 9.24], [-0.06, -3.96, 9.14], [1.71, -4.91, 10.25], [-1.71, -4.92, 10.39], [0.02, -5.88, 11.54], [1.66, -2.97, 11.49], [0.0, -3.93, 13.59], [-1.7, -6.88, 13.59], [-1.7, -4.91, 15.7], [1.7, -4.91, 15.7], [-3.4, -5.89, 16.82], [0.0, -5.89, 16.82], [0.0, -3.93, 17.94], [-1.7, -6.88, 17.94], [1.7, -4.91, 20.05], [-1.7, -4.91, 20.05], [-0.02, -5.91, 22.12], [-3.37, -5.87, 22.16], [-1.71, -6.88, 23.34], [0.01, -3.92, 23.2], [1.67, -4.93, 24.3], [-1.64, -4.87, 24.41], [0.13, -5.8, 26.22], [-1.83, -3.02, 7.29], [-3.36, -3.9, 9.24], [6.74, -15.75, 9.14], [0.0, -1.96, 10.25], [5.09, -16.71, 10.39], [-1.68, -2.93, 11.54], [8.47, -14.76, 11.49], [-1.7, -0.98, 13.59], [-3.4, -3.93, 13.59], [-3.4, -1.96, 15.7], [0.0, -1.96, 15.7], [-5.1, -2.95, 16.82], [-1.7, -2.95, 16.82], [-1.7, -0.98, 17.94], [-3.4, -3.93, 17.94], [0.0, -1.96, 20.05], [-3.4, -1.96, 20.05], [-1.72, -2.96, 22.12], [3.43, -17.67, 22.17], [-3.41, -3.93, 23.35], [6.82, -15.71, 23.22], [-0.04, -1.99, 24.32], [-3.34, -1.94, 24.41], [-1.55, -2.85, 26.3], [4.98, -14.81, 7.29], [3.44, -15.69, 9.24], [5.04, -12.81, 9.14], [6.81, -13.75, 10.25], [3.39, -13.76, 10.39], [5.13, -14.72, 11.54], [6.77, -11.81, 11.49], [5.1, -12.77, 13.59], [3.4, -15.72, 13.59], [3.4, -13.75, 15.7], [6.81, -13.75, 15.7], [1.7, -14.74, 16.82], [5.1, -14.74, 16.82], [5.1, -12.77, 17.94], [3.4, -15.72, 17.94], [6.81, -13.75, 20.05], [3.4, -13.75, 20.05], [5.08, -14.75, 22.12], [1.74, -14.72, 22.17], [3.39, -15.73, 23.35], [5.12, -12.77, 23.22], [6.76, -13.78, 24.32], [3.46, -13.72, 24.41], [5.17, -14.75, 26.26], [5.09, -8.91, 53.17], [0.18, -9.46, 52.66], [3.89, -9.65, 50.97], [1.35, -11.13, 50.98], [1.58, -8.41, 50.91], [-0.54, -4.87, 51.04], [3.0, -5.24, 48.99], [-1.84, -5.59, 48.91], [0.24, -9.3, 48.88], [5.14, -8.94, 48.8], [1.76, -5.95, 46.83], [-0.79, -7.43, 46.82], [-0.55, -4.78, 46.82], [1.62, -8.55, 46.82], [5.12, -8.92, 44.83], [0.26, -9.28, 44.74], [-1.88, -5.6, 44.75], [3.0, -5.24, 44.66], [3.89, -9.64, 42.67], [1.34, -11.11, 42.67], [1.57, -8.47, 42.67], [-0.51, -4.86, 42.67], [2.99, -5.24, 40.68], [-1.87, -5.6, 40.59], [0.25, -9.28, 40.59], [5.12, -8.93, 40.51], [1.76, -5.95, 38.52], [-0.79, -7.43, 38.51], [-0.55, -4.78, 38.51], [1.62, -8.55, 38.51], [5.12, -8.92, 36.52], [0.26, -9.28, 36.43], [-1.88, -5.6, 36.44], [3.0, -5.24, 36.35], [3.89, -9.64, 34.36], [1.34, -11.11, 34.36], [1.57, -8.47, 34.36], [-0.51, -4.86, 34.36], [3.0, -5.26, 32.39], [-1.87, -5.61, 32.27], [0.27, -9.28, 32.29], [5.12, -8.92, 32.19], [1.79, -5.99, 30.2], [-0.73, -7.48, 30.25], [-0.58, -4.76, 30.17], [1.64, -8.59, 30.19], [-2.13, -5.94, 28.6], [-1.96, -8.36, 28.05], [0.83, -1.55, 53.17], [4.44, -16.83, 52.66], [-0.37, -2.28, 50.97], [-2.9, -3.76, 50.98], [5.84, -15.78, 50.91], [3.71, -12.24, 51.04], [7.25, -12.6, 48.99], [2.42, -12.96, 48.91], [4.49, -16.67, 48.88], [0.88, -1.58, 48.8], [6.01, -13.32, 46.83], [3.47, -14.8, 46.82], [3.7, -12.15, 46.82], [5.87, -15.91, 46.82], [0.87, -1.56, 44.83], [4.51, -16.65, 44.74], [2.38, -12.97, 44.75], [7.25, -12.61, 44.66], [-0.37, -2.27, 42.67], [-2.91, -3.74, 42.67], [5.83, -15.84, 42.67], [3.75, -12.23, 42.67], [7.25, -12.61, 40.68], [2.38, -12.96, 40.59], [4.51, -16.65, 40.59], [0.87, -1.56, 40.51], [6.01, -13.32, 38.52], [3.47, -14.8, 38.51], [3.7, -12.15, 38.51], [5.87, -15.91, 38.51], [0.87, -1.56, 36.52], [4.51, -16.65, 36.43], [2.38, -12.97, 36.44], [7.25, -12.61, 36.35], [-0.37, -2.27, 34.36], [-2.91, -3.74, 34.36], [5.83, -15.84, 34.36], [3.75, -12.23, 34.36], [7.26, -12.64, 32.38], [2.36, -13.0, 32.32], [4.56, -16.63, 32.23], [0.88, -1.55, 32.18], [6.01, -13.29, 30.19], [3.45, -14.73, 30.23], [3.71, -12.03, 30.34], [5.8, -15.89, 30.06], [1.94, -12.97, 28.89], [2.01, -15.28, 28.03]], "largest_force_eV_per_A": 0.069}, "notes_on_the_results": {"warnings": ["Alone, the slab of RbTmO₂ has states deep in its gap, as a face that isn't fully reconstructed does. Its bare levels, the dipole and the work may therefore be far from a real surface's, and so may the line-up where the crystals hardly bond.", "Cu₃TaTe₄'s bare levels, and so the dipole, are those of its partly filled plane, and may be far from a real surface's. So may the line-up, where the crystals hardly bond."]}, "run_times": ["structure search with the learned potential PET-MAD and D3 (216 atoms): 419 s on 16 vCPUs (AMD EPYC).", "r²SCAN+rVV10 potentials and edges of a bulk crystal in our DFT code, 2 runs (4 to 8 atoms): 5 to 8 s each on 16 vCPUs (AMD EPYC).", "HSE06 band edges of a bulk crystal in our DFT code (4 atoms): 40 s on 16 vCPUs (AMD EPYC).", "HSE06 band edges of a bulk crystal in our DFT code (8 atoms): 18 s on 16 vCPUs (AMD EPYC).", "r²SCAN+rVV10 relaxation of a slab in our DFT code (216 atoms): 3,574 s on 60 vCPUs (Intel Xeon).", "r²SCAN+rVV10 single point of a slab in our DFT code (216 atoms): 927 s on 60 vCPUs (Intel Xeon).", "r²SCAN+rVV10 relaxation of a slab in our DFT code (120 atoms): 1,329 s on 16 vCPUs (AMD EPYC).", "r²SCAN+rVV10 single point of a slab in our DFT code (120 atoms): 350 s on 16 vCPUs (AMD EPYC).", "r²SCAN+rVV10 relaxation of a slab in our DFT code (96 atoms): 468 s on 16 vCPUs (Intel Xeon).", "r²SCAN+rVV10 single point of a slab in our DFT code (96 atoms): 110 s on 16 vCPUs (Intel Xeon)."]}